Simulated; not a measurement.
{"reaction": "TaBr5 + AlI3 → TaBr4I + AlBrI2", "what": "Exchange of ligands in the gas: Br on Ta changes places with I on the Al of AlI3.", "about": "One reaction of two uncharged molecules in the gas. The first is a precursor for atomic layer or chemical vapour deposition, a fragment of one or the product of its earlier exchanges, and the other a co-reactant, etchant, by-product or radical that it may meet. Such reactions run where doses overlap, and are only analogues of those on a surface. The reaction was listed by rule, so the same pair may react faster in another way, and its molecules may never have been made. Each is taken as a monomer, though some, such as BH3 and many of Al's, dimerise. Formulas show which atoms are joined, and no multiple bonds.", "method": {"program": "PySCF 2.15.1, in Gaussian basis sets with density fitting. Elements beyond Kr have scalar-relativistic core potentials, and lighter ones no relativity.", "search": "The learned potential OrbMol-v2 searched each molecule's shapes, conformers and spins. It sought the path from random guesses with the bonds half made, and by drawing the free molecules together, and followed each saddle down on both sides. Isomers of one complex are taken to interconvert freely.", "structures": "The lowest few forms of each molecule and the lowest path's saddles were relaxed in ωB97X-D3(BJ), in def2-TZVP with def2-SVP on C and H. So were that path's intermediates, and the reactants' complex and the deepest one where the potential binds them by over 34 kJ/mol, in one whole spin. That functional also gave the harmonic vibrations (by finite differences), the dipoles, the Mayer bond orders and the Hirshfeld charges, whose free atoms are spherical, spin-restricted Hartree–Fock ones.", "energies": "Single points on those structures in def2-TZVPD, with no counterpoise correction. ωB97M-V is the main method, and each molecule has the spin that is lowest in it. Open shells are unrestricted, and so is a singlet saddle, pair's complex or molecule with a partly filled d shell, where ωB97X-D3(BJ) finds that lower. Those states were tested for stability only in that functional, from which the others start. The d⁰ molecules of Cr, Ru and Os were tested too, unless a doubt says otherwise, but are taken as open shells only where all four functionals prefer that by 8 kJ/mol or more, since exact exchange favours it. Other singlet molecules are restricted and untested. r²SCAN has no exact exchange, and usually puts barriers too low. Spin–orbit coupling is left out, but for the levels of free O, OH and halogen atoms, which are from separate first-order PBE0 runs in our DFT code.", "CCSD(T)": "On restricted Hartree–Fock orbitals with a frozen core, in def2-TZVPP, plus MP2's change on going to def2-QZVPP. It isn't extrapolated to a complete basis. Transition metals' outer s and p shells, and the d shells of Ga to Br and In to I, are correlated in these valence bases with no counterpoise correction, which overbinds their saddles and complexes (by up to 26 kJ/mol, or 39%, in a few tests in MP2).", "thermal_terms": "Ideal gases at 1 bar, of rigid rotors with unscaled harmonic vibrations, each in one conformer. The entropy of modes under about 100 cm⁻¹ is damped by Grimme's formula. All the methods share these terms.", "rates": "Transition-state theory from the free reactants over each saddle, with Eckart's tunnelling. That is in series with their meeting, as hard spheres 5 Å across, and with the products' parting, by detailed balance with such a meeting (or for a single product, with its falling apart at kT/h). They're forward rates, in the limit of high pressure, with any complex in a steady state. An error of 10 kJ/mol changes one eightfold at 300 °C. The shared entropies' error can be tenfold too, and isn't in the spread."}, "known_errors": ["Against measurements on small molecules, ωB97M-V missed three of our five marks. Its reaction enthalpies are off by 7 kJ/mol on average (8%) in 27 cases with no transition metal, which passed, and by 20 (24%) in 14 with one, which missed. Its 16 rates of abstraction are off threefold on average, which passed. Its 12 other rates are off twentyfold, and their changes between like cases by 106%, which missed. The worst are its only two of transition metals: Ti(NMe2)4 with NH3 is ten million times too slow, for no known reason, and Fe(CO)4 with H2, which changes spin, 20,000 times too fast. Its 20 activation energies are off by 7 kJ/mol (42%), which missed. In that order CCSD(T), which lacks that Ti case, is off by 6%, 16%, elevenfold, eightfold and 21%. Four more cases have no calculated rate. Nearly all the rates are of silanes and germanes, and none is of Mo, W, Ru, Rh or Ir, nor of an exchange between centres, a silylation, an addition to an oxo or a transfer of O.", "In 47 random cases with a rate, most of them small, a separate search from other random starts gave one over ten times higher in 1 (2%), by 300,000 times, and over ten times lower in 2.", "DFT refines only the potential's lowest saddle for a stage, unless that fails. "], "molecules": {"TaBr5": {"spin": "singlet", "reacting_bonds": ["Ta–Br 2.46 Å, order 1.15"], "charges_e": ["Ta +0.48"], "dipole_D": 0.01, "symmetry_number": 6}, "AlI3": {"spin": "singlet", "reacting_bonds": ["Al–I 2.43 Å, order 1.29"], "charges_e": ["Al +0.35"], "dipole_D": 0.01, "symmetry_number": 6}, "TaBr4I": {"spin": "singlet", "reacting_bonds": ["Ta–I 2.61 Å, order 1.29"], "charges_e": ["Ta +0.45"], "dipole_D": 0.4, "symmetry_number": 2}, "AlBrI2": {"spin": "singlet", "reacting_bonds": ["Al–Br 2.23 Å, order 1.26"], "charges_e": ["Al +0.38"], "dipole_D": 0.42, "symmetry_number": 2}}, "reaction_enthalpy_at_298_K_kJ_mol": {"ωB97M-V": 2.4, "PW6B95-D3(BJ)": 0.7, "PBE0-D3(BJ)": 2.2, "r²SCAN-D4": 2.6, "CCSD(T)": -1.0, "range": "3.6 kJ/mol, of values near zero", "signs": "too near zero to tell"}, "of_which_zero_point_kJ_mol": 0.0, "reaction_entropy_at_298_K_J_mol_K": 18.0, "ωB97M-V_reaction_free_energy_at_1_bar_kJ_mol": {"100 °C": -4.2, "200 °C": -6.0, "300 °C": -7.7, "400 °C": -9.4}, "paths": [{"whole_spin": "singlet", "tries": 64, "path": "The lowest found. A lower one may exist.", "stages": [{"no_barrier": "On the potential the free reactants can fall together into an intermediate with both the old and the new bonds with no barrier. ωB97X-D3(BJ) single points at 21 places on that approach, from +9 to -138 kJ/mol over those molecules in their lowest spins, show none over 4 kJ/mol, though one between two of them wouldn't show, and that functional and basis tend to bind more than ωB97M-V does."}, {"no_barrier": "On the potential the free products can fall together into an intermediate with both the old and the new bonds with no barrier. ωB97X-D3(BJ) single points at 25 places on that approach, from +3 to -134 kJ/mol over those molecules in their lowest spins, show none over 4 kJ/mol, though one between two of them wouldn't show, and that functional and basis tend to bind more than ωB97M-V does."}], "lowest_complexes_found": [{"what": "an intermediate with both the old and the new bonds", "enthalpy_over_the_free_reactants_at_298_K_kJ_mol": {"ωB97M-V": -86.0, "PW6B95-D3(BJ)": -97.3, "PBE0-D3(BJ)": -90.5, "r²SCAN-D4": -69.2, "range": "28.1 kJ/mol, 33% of their mean size", "signs": "agree"}, "entropy_at_298_K_J_mol_K": -175.7, "parting": ["Ta–Br 2.71 Å, order 0.57", "Al–I 2.58 Å, order 0.74"], "forming": ["Ta–I 2.87 Å, order 0.69", "Al–Br 2.38 Å, order 0.74"], "charge_on_the_first_reactants_atoms_e": 0.07}, {"what": "the products' complex", "enthalpy_over_the_free_reactants_at_298_K_kJ_mol": {"ωB97M-V": -87.3, "PW6B95-D3(BJ)": -99.1, "PBE0-D3(BJ)": -91.8, "r²SCAN-D4": -73.8, "range": "25.3 kJ/mol, 29% of their mean size", "signs": "agree"}, "entropy_at_298_K_J_mol_K": -178.1, "parting": ["Ta–Br 2.72 Å, order 0.56", "Al–I 5.66 Å, order 0.00"], "forming": ["Ta–I 2.59 Å, order 1.41", "Al–Br 2.38 Å, order 0.74"], "other_bonds_between_the_two": ["Br–Al 2.38 Å, order 0.73"], "charge_on_the_first_reactants_atoms_e": 0.08}, {"what": "the reactants' complex", "enthalpy_over_the_free_reactants_at_298_K_kJ_mol": {"ωB97M-V": -48.2, "PW6B95-D3(BJ)": -55.5, "PBE0-D3(BJ)": -52.9, "r²SCAN-D4": -39.0, "range": "16.5 kJ/mol, 34% of their mean size", "signs": "agree"}, "entropy_at_298_K_J_mol_K": -169.2, "parting": ["Ta–Br 2.61 Å, order 0.70", "Al–I 2.47 Å, order 1.12"], "forming": ["Ta–I 4.41 Å, order 0.05", "Al–Br 2.52 Å, order 0.56"], "charge_on_the_first_reactants_atoms_e": 0.34}]}], "rates": {"no_saddle": "The methods enter only by the reaction's free energy, so their agreement says nothing of the rate's error.", "°C": [100, 200, 300, 400], "log10_rate_constant_cm3_per_molecule_and_s": {"ωB97M-V": [-9.9, -9.9, -9.8, -9.8], "PW6B95-D3(BJ)": [-9.9, -9.9, -9.8, -9.8], "PBE0-D3(BJ)": [-9.9, -9.9, -9.8, -9.8], "r²SCAN-D4": [-9.9, -9.9, -9.8, -9.8], "CCSD(T)": [-9.9, -9.8, -9.8, -9.8], "range": [0.0, 0.1, 0.0, 0.0]}, "ωB97M-V_log10_chance_per_collision": [-0.1, -0.1, -0.1, -0.1], "ωB97M-V_limited_at_300_°C_by": "the reactants' meeting, so this is only a ceiling, and the need to line up can make the real rate far lower"}, "run_times": ["search over shapes, conformers and spins, with the learned potential OrbMol-v2, 4 runs (4 to 6 atoms): 13 to 25 s each on 4 vCPUs (AMD EPYC).", "ωB97X-D3(BJ) relaxations and vibrations, and single points in four functionals, in PySCF, 4 runs (4 to 6 atoms): 116 to 1,615 s each on 8 vCPUs (AMD EPYC).", "search for a reaction's path, with the learned potential OrbMol-v2 (10 atoms): 155 s on 16 vCPUs (Intel Xeon).", "ωB97X-D3(BJ) single points along a path, in PySCF, 2 runs (10 atoms): 1,083 to 1,850 s each on 32 vCPUs (AMD EPYC, Intel Xeon).", "ωB97X-D3(BJ) relaxation of a complex, its vibrations, and single points in four functionals, in PySCF, 3 runs (10 atoms): 3,487 to 4,474 s each on 32 vCPUs (AMD EPYC).", "CCSD(T) in a triple-zeta basis, and MP2 in that and a quadruple-zeta one, in PySCF, 2 runs (6 atoms): 1,489 to 2,667 s each on 32 vCPUs (AMD EPYC).", "CCSD(T) in a triple-zeta basis, and MP2 in that and a quadruple-zeta one, in PySCF, 2 runs (4 atoms): 284 to 289 s each on 8 vCPUs (AMD EPYC)."]}